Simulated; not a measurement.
{"material": "I-42d MgGeP₂(110) on P4₂/mnm SnO₂(110)", "family": "junctions of semiconductors and insulators", "design": {"substrate": "SnO2", "film": "MgGeP2", "fit": 1}, "method": "One abrupt interface between two stoichiometric slabs in vacuum, at 0 K, with the film strained to the substrate. Indices are on the axes of each space group's standard setting. Each crystal was relaxed beforehand in r²SCAN+rVV10 in VASP. The learned potential PET-MAD ranked its faces and endings, and with D3 chose the arrangement, and but for magnetic metals and some other magnets set the film's thinning and inner displacements and each slab's far face, which DFT holds as they are. r²SCAN+rVV10 in our DFT code (PAW, 480 eV, dipole correction) relaxed up to 6 Å on each side of the interface, and the same atoms of each slab alone, for up to three pairs of endings. The values are those of the pair with the highest work of separation less the cost of its two cuts, which is the potential's less what the bare slabs gain in DFT. Band edges are those of the unstrained bulk crystals in HSE06, plus any spin–orbit shift from r²SCAN in VASP, lined up by the atoms' potentials in each slab's middle, and followed to the interface along any field there.", "check_against_measurements": {"summary": "The valence offsets were compared with published measurements on 103 pairs, whatever face was measured, and the conduction offsets on 40, many of them derived from measured gaps. They were 0.91 and 0.93 eV off (root mean square). Half of the valence offsets were within 0.38 eV, but 19 missed by over 1 eV, and the worst by 3.9 eV. Sorted afterwards, those with a face that is said to be made neutral by a partly filled plane, or with a warning of a field, did no better than predicting no change, and those with a gap of over 6 eV were about 1.2 eV off. The work and the dipole are unchecked. About a fifth of the library was added after this comparison: most of its magnets, ordered alloys and semimetals, every crystal of over 24 atoms, and those with Pr, Nd or a noble gas.", "properties": {"valence offset": {"bar": "missed, with a mean error in a change of 0.92 eV, against a bar of 0.35 and 1.76 for predicting no change", "least_change_taken_as_resolved": "0.95 eV"}, "conduction offset": {"bar": "missed, with a mean error in a change of 0.70 eV, against a bar of 0.35 and 1.42 for predicting no change", "least_change_taken_as_resolved": "0.95 eV"}}}, "known_limit": "Our DFT code often warns that a k-mesh, which is shifted off Γ, lacks the crystal's symmetry. For 107 bulk crystals with that warning, the HSE06 gaps were within 0.1 eV of VASP's. Its effect on the slabs is untested.", "warnings": ["Nothing tests how far the two crystals would react in time, or whether this interface could be grown. Other faces, endings or oxygen contents can give very different values."], "substrate": {"formula": "SnO2", "space_group": "P4_2/mnm", "lattice_lengths_A": [4.752, 4.752, 3.205], "face": "(110)", "cells_in_the_ending": 1, "outer_planes_before_relaxing": "O, Sn₂O₂ at 1.3 Å, O at 2.6 Å", "on_the_relaxed_bare_face": "each element's outermost atom lies at a depth of 0.0 Å for O and 1.2 Å for Sn", "hse06_gap_eV": 2.85, "r2scan_rvv10_gap_without_spin_orbit_coupling_eV": 1.75, "spin_orbit_coupling_included": true, "bare_ionisation_energy_eV": 9.12, "bare_electron_affinity_eV": 6.27}, "film": {"formula": "MgGeP2", "space_group": "I-42d", "lattice_lengths_A": [5.746, 5.746, 10.588], "face": "(110)", "cells_in_the_ending": 1, "outer_planes_before_relaxing": "MgGeP₂, MgGeP₂ at 2.2 Å", "on_the_relaxed_bare_face": "each element's outermost atom lies at a depth of 0.0 Å for P, 0.7 Å for Mg and 0.8 Å for Ge", "note": "The lattice lengths are the unstrained crystal's, and the bare levels the strained film's.", "hse06_gap_eV": 2.09, "r2scan_rvv10_gap_without_spin_orbit_coupling_eV": 1.67, "spin_orbit_coupling_included": true, "bare_ionisation_energy_eV": 5.82, "bare_electron_affinity_eV": 3.74}, "fit": "2 cells of MgGeP₂(110) on 4 of SnO₂(110), with [1-1-1] along [001], in 86.1 Å² and 216 atoms; the film is strained by +4.3% and −4.0% in the plane and +0.3% along its normal", "values": {"valence_offset_eV": 2.23, "conduction_offset_eV": 1.46, "work_of_separation_J_per_m2": 1.58, "shortest_distance_across_A": 1.67, "interface_dipole_eV": -1.07, "alignment": "staggered (type II), with the lower conduction edge in SnO₂ and the higher valence edge in MgGeP₂"}, "standard_errors": {}, "definitions": {"valence_offset_eV": "The film's valence edge less the substrate's.", "conduction_offset_eV": "The film's conduction edge less the substrate's.", "work_of_separation_J_per_m2": "The energy to part the interface into two relaxed slabs, with the film still strained.", "shortest_distance_across_A": "The shortest distance between an atom of the substrate and one of the film.", "interface_dipole_eV": "How far joining raises the film's levels against the substrate's, from where a common vacuum level puts them."}, "search": ["the learned potential PET-MAD, with D3's dispersion, relaxed 32 placings, and has a work of separation of 1.58 J/m² for this one", "SnO₂ ends, before relaxing and in one cell of its face, in O, Sn₂O₂ at 1.3 Å, O at 2.6 Å", "MgGeP₂ ends, before relaxing and in one cell of its face, in MgGeP₂, MgGeP₂ at 2.2 Å"], "other_endings": [], "bonding": "shortest distance across 1.67 Å (P–O, the film's atom first); contacts within 1.17 times their covalent radii and 0.7 Å of both atoms' shortest: P–O 2.3 per nm² at 1.67–1.68 Å, Mg–O 2.3 per nm² at 1.90–1.97 Å, P–Sn 2.3 per nm² at 2.53–2.67 Å, Ge–Sn 2.3 per nm² at 2.67–2.75 Å", "structure": {"cell_A": [[-6.41, 0.0, 0.0], [-3.205, -13.441, 0.0], [0.0, 0.0, 51.2]], "symbols": "O Sn Sn O O O O Sn Sn O O O O Sn Sn O O O O Sn Sn O O O O Sn Sn O O O O Sn Sn O O O O Sn Sn O O O O Sn Sn O O O O Sn Sn O O O O Sn Sn O O O O Sn Sn O O O O Sn Sn O O O O Sn Sn O O O O Sn Sn O O O O Sn Sn O O O O Sn Sn O O O O Sn Sn O O O O Sn Sn O O O O Sn Sn O O O O Sn Sn O O O O Sn Sn O O O O Sn Sn O O O O Sn Sn O O O O Sn Sn O O O P Mg Ge P P Mg Ge P P Mg Ge P P Mg Ge P P Mg Ge P P Mg Ge P P Mg Ge P P Mg Ge P P Mg Ge P P Mg Ge P P Mg Ge P P Mg Ge P P Mg Ge P P Mg Ge P P Mg Ge P P Mg Ge P P Mg Ge P P Mg Ge P", "substrate_atoms": 144, "positions_from_the_learned_potential_A": [[-3.21, -13.44, 6.87], [-6.41, -3.36, 8.3], [-4.81, -0.0, 8.03], [-4.81, -4.61, 8.04], [-4.81, -2.12, 8.04], [-6.41, -0.0, 9.48], [-6.41, -3.36, 10.29], [-6.41, -6.72, 11.53], [-4.81, -3.36, 11.61], [-4.81, -1.32, 11.57], [-4.81, -5.41, 11.57], [-6.41, -3.36, 12.87], [-6.41, -6.72, 13.62], [-6.41, -3.36, 14.93], [-4.81, -6.72, 14.93], [-4.81, -4.67, 14.93], [-4.81, -2.05, 14.93], [-6.41, -6.72, 16.23], [-6.41, -3.36, 16.98], [-6.41, -6.72, 18.29], [-4.81, -3.36, 18.29], [-4.81, -1.31, 18.29], [-4.81, -5.41, 18.29], [-6.41, -3.36, 19.59], [-6.41, -6.72, 20.34], [-6.39, -3.36, 21.63], [-4.82, -6.73, 21.64], [-4.82, -4.67, 21.63], [-4.81, -2.05, 21.63], [-6.41, -6.72, 22.98], [-6.31, -3.35, 23.77], [-6.49, -6.73, 25.07], [-4.71, -3.38, 25.1], [-4.72, -1.35, 25.0], [-4.89, -5.4, 25.12], [-6.2, -3.3, 26.63], [-6.41, -13.44, 6.87], [-3.21, -3.36, 8.3], [-1.6, -0.0, 8.03], [-1.6, -4.61, 8.04], [-1.6, -2.12, 8.04], [-3.2, -0.0, 9.48], [-3.21, -3.36, 10.29], [-3.2, -6.72, 11.53], [-1.6, -3.36, 11.61], [-1.6, -1.32, 11.57], [-1.6, -5.41, 11.57], [-3.2, -3.36, 12.87], [-3.2, -6.72, 13.62], [-3.2, -3.36, 14.93], [-1.6, -6.72, 14.93], [-1.6, -4.67, 14.93], [-1.6, -2.05, 14.93], [-3.2, -6.72, 16.23], [-3.2, -3.36, 16.98], [-3.2, -6.72, 18.29], [-1.6, -3.36, 18.29], [-1.6, -1.31, 18.29], [-1.6, -5.41, 18.29], [-3.2, -3.36, 19.59], [-3.2, -6.72, 20.34], [-3.22, -3.36, 21.59], [-1.6, -6.72, 21.66], [-1.59, -4.65, 21.72], [-1.59, -2.07, 21.74], [-3.24, -6.69, 22.96], [-3.3, -3.37, 23.62], [-3.27, -6.7, 24.99], [-1.65, -3.33, 24.71], [-1.53, -1.33, 24.99], [-1.63, -5.36, 24.88], [-2.97, -3.44, 26.28], [-6.41, -6.72, 6.87], [-6.41, -10.08, 8.3], [-4.81, -6.72, 8.03], [-4.81, -11.33, 8.04], [-4.81, -8.84, 8.04], [-6.41, -6.72, 9.48], [-6.41, -10.08, 10.29], [-3.2, -0.0, 11.53], [-4.81, -10.08, 11.61], [-4.81, -8.04, 11.57], [-4.81, -12.13, 11.57], [-6.41, -10.08, 12.87], [-3.2, 0.0, 13.62], [-6.41, -10.08, 14.93], [-1.6, 0.0, 14.93], [-4.81, -11.39, 14.93], [-4.81, -8.77, 14.93], [-3.2, 0.0, 16.23], [-6.41, -10.08, 16.98], [-3.2, 0.0, 18.29], [-4.81, -10.08, 18.29], [-4.81, -8.03, 18.29], [-4.81, -12.13, 18.29], [-6.41, -10.08, 19.59], [-3.2, 0.0, 20.34], [-6.41, -10.08, 21.59], [-4.8, -13.44, 21.65], [-4.8, -11.38, 21.66], [-4.8, -8.78, 21.66], [-6.39, -13.44, 22.98], [-6.43, -10.1, 23.61], [-6.34, -13.42, 25.05], [-4.85, -10.06, 24.87], [-4.88, -8.03, 24.99], [-4.73, -12.1, 25.03], [-6.42, -10.02, 26.2], [-3.21, -6.72, 6.87], [-3.21, -10.08, 8.3], [-8.01, -6.72, 8.03], [-8.01, -11.33, 8.04], [-8.01, -8.84, 8.04], [-3.2, -6.72, 9.48], [-3.21, -10.08, 10.29], [-6.41, -0.0, 11.53], [-8.01, -10.08, 11.61], [-8.01, -8.04, 11.57], [-8.01, -12.13, 11.57], [-3.2, -10.08, 12.87], [0.0, 0.0, 13.62], [-3.2, -10.08, 14.93], [-4.81, 0.0, 14.93], [-8.01, -11.39, 14.93], [-8.01, -8.77, 14.93], [0.0, 0.0, 16.23], [-3.2, -10.08, 16.98], [0.0, 0.0, 18.29], [-8.01, -10.08, 18.29], [-8.01, -8.03, 18.29], [-8.01, -12.13, 18.29], [-3.2, -10.08, 19.59], [0.0, 0.0, 20.34], [-3.21, -10.08, 21.61], [-8.0, -13.43, 21.65], [-8.02, -11.38, 21.65], [-8.02, -8.78, 21.66], [-6.39, -0.01, 22.98], [-3.21, -10.08, 23.71], [-6.34, -0.01, 25.03], [-7.99, -10.07, 24.92], [-8.08, -8.05, 24.91], [-7.98, -12.11, 24.94], [-3.23, -10.06, 26.39], [-5.19, -2.95, 44.33], [-5.78, -10.73, 43.66], [-4.96, -0.9, 43.57], [-6.14, -13.32, 43.99], [-9.42, -13.12, 42.1], [-2.8, -10.55, 42.04], [-1.98, -0.45, 41.95], [-2.12, -2.82, 41.77], [-6.11, -12.9, 40.03], [-5.22, -0.47, 39.87], [-5.99, -10.54, 39.89], [-5.42, -3.06, 39.8], [-2.23, -3.05, 37.98], [-2.0, -0.47, 37.87], [-2.8, -10.52, 37.84], [-9.32, -12.88, 37.73], [-5.31, -2.8, 35.94], [-6.01, -10.55, 35.8], [-5.2, -0.44, 35.83], [-6.24, -13.13, 35.7], [-9.44, -13.13, 33.9], [-2.8, -10.55, 33.79], [-2.0, -0.44, 33.77], [-2.11, -2.8, 33.66], [-6.15, -12.9, 31.88], [-5.26, -0.48, 31.7], [-5.96, -10.56, 31.81], [-5.47, -3.07, 31.58], [-2.31, -3.02, 29.81], [-2.1, -0.49, 29.68], [-2.73, -10.52, 29.71], [-9.46, -12.82, 29.64], [-5.94, -2.58, 28.12], [-6.02, -10.79, 27.88], [-5.46, -0.27, 27.65], [-6.43, -13.26, 27.57], [-3.59, -9.67, 44.33], [-0.97, -4.01, 43.66], [-3.36, -7.62, 43.57], [-7.74, -6.6, 43.99], [-4.61, -6.4, 42.1], [-4.41, -3.82, 42.04], [-6.78, -7.17, 41.95], [-6.93, -9.54, 41.77], [-7.71, -6.18, 40.03], [-3.61, -7.19, 39.87], [-1.19, -3.82, 39.89], [-3.82, -9.79, 39.8], [-7.04, -9.77, 37.98], [-6.81, -7.19, 37.87], [-4.4, -3.8, 37.84], [-4.51, -6.16, 37.73], [-3.71, -9.52, 35.94], [-1.2, -3.83, 35.8], [-3.6, -7.16, 35.83], [-7.84, -6.41, 35.7], [-4.64, -6.41, 33.9], [-4.41, -3.83, 33.79], [-6.81, -7.16, 33.77], [-6.92, -9.52, 33.66], [-7.64, -6.18, 31.83], [-3.54, -7.15, 31.71], [-1.24, -3.81, 31.73], [-3.82, -9.71, 31.61], [-6.98, -9.77, 29.93], [-6.51, -7.27, 29.81], [-4.47, -3.82, 29.61], [-4.24, -6.17, 29.46], [-3.71, -9.42, 27.83], [-1.67, -4.12, 27.62], [-3.05, -7.09, 27.64], [-7.22, -6.48, 27.63]], "relaxed_positions_A": [[-3.21, -13.44, 6.87], [-6.41, -3.36, 8.3], [-4.81, -0.0, 8.03], [-4.81, -4.61, 8.04], [-4.81, -2.12, 8.04], [-6.41, -0.0, 9.48], [-6.41, -3.36, 10.29], [-6.41, -6.72, 11.53], [-4.81, -3.36, 11.61], [-4.81, -1.32, 11.57], [-4.81, -5.41, 11.57], [-6.41, -3.36, 12.87], [-6.41, -6.72, 13.62], [-6.41, -3.36, 14.93], [-4.81, -6.72, 14.93], [-4.81, -4.67, 14.93], [-4.81, -2.05, 14.93], [-6.41, -6.72, 16.23], [-6.41, -3.36, 16.98], [-6.41, -6.72, 18.29], [-4.81, -3.36, 18.29], [-4.81, -1.31, 18.29], [-4.81, -5.41, 18.29], [-6.41, -3.36, 19.59], [-6.41, -6.72, 20.34], [-6.39, -3.36, 21.64], [-4.82, -6.72, 21.65], [-4.8, -4.66, 21.63], [-4.79, -2.05, 21.62], [-6.41, -6.72, 22.98], [-6.3, -3.35, 23.73], [-6.49, -6.72, 25.11], [-4.66, -3.37, 25.03], [-4.7, -1.35, 24.95], [-4.87, -5.39, 25.06], [-6.17, -3.29, 26.47], [-6.41, -13.44, 6.87], [-3.21, -3.36, 8.3], [-1.6, -0.0, 8.03], [-1.6, -4.61, 8.04], [-1.6, -2.12, 8.04], [-3.2, -0.0, 9.48], [-3.21, -3.36, 10.29], [-3.2, -6.72, 11.53], [-1.6, -3.36, 11.61], [-1.6, -1.32, 11.57], [-1.6, -5.41, 11.57], [-3.2, -3.36, 12.87], [-3.2, -6.72, 13.62], [-3.2, -3.36, 14.93], [-1.6, -6.72, 14.93], [-1.6, -4.67, 14.93], [-1.6, -2.05, 14.93], [-3.2, -6.72, 16.23], [-3.2, -3.36, 16.98], [-3.2, -6.72, 18.29], [-1.6, -3.36, 18.29], [-1.6, -1.31, 18.29], [-1.6, -5.41, 18.29], [-3.2, -3.36, 19.59], [-3.2, -6.72, 20.34], [-3.2, -3.36, 21.6], [-1.6, -6.72, 21.67], [-1.59, -4.66, 21.66], [-1.58, -2.06, 21.67], [-3.24, -6.71, 22.96], [-3.19, -3.36, 23.63], [-3.27, -6.7, 25.0], [-1.57, -3.34, 24.81], [-1.52, -1.32, 24.97], [-1.62, -5.37, 24.82], [-2.97, -3.45, 26.29], [-6.41, -6.72, 6.87], [-6.41, -10.08, 8.3], [-4.81, -6.72, 8.03], [-4.81, -11.33, 8.04], [-4.81, -8.84, 8.04], [-6.41, -6.72, 9.48], [-6.41, -10.08, 10.29], [-3.2, -0.0, 11.53], [-4.81, -10.08, 11.61], [-4.81, -8.04, 11.57], [-4.81, -12.13, 11.57], [-6.41, -10.08, 12.87], [-3.2, 0.0, 13.62], [-6.41, -10.08, 14.93], [-1.6, 0.0, 14.93], [-4.81, -11.39, 14.93], [-4.81, -8.77, 14.93], [-3.2, 0.0, 16.23], [-6.41, -10.08, 16.98], [-3.2, 0.0, 18.29], [-4.81, -10.08, 18.29], [-4.81, -8.03, 18.29], [-4.81, -12.13, 18.29], [-6.41, -10.08, 19.59], [-3.2, 0.0, 20.34], [-6.41, -10.08, 21.6], [-4.79, -13.44, 21.66], [-4.8, -11.38, 21.64], [-4.8, -8.78, 21.64], [-6.38, -13.43, 22.98], [-6.42, -10.1, 23.61], [-6.34, -13.42, 25.05], [-4.86, -10.06, 24.89], [-4.89, -8.03, 24.98], [-4.72, -12.1, 25.02], [-6.42, -10.04, 26.21], [-3.21, -6.72, 6.87], [-3.21, -10.08, 8.3], [-8.01, -6.72, 8.03], [-8.01, -11.33, 8.04], [-8.01, -8.84, 8.04], [-3.2, -6.72, 9.48], [-3.21, -10.08, 10.29], [-6.41, -0.0, 11.53], [-8.01, -10.08, 11.61], [-8.01, -8.04, 11.57], [-8.01, -12.13, 11.57], [-3.2, -10.08, 12.87], [0.0, 0.0, 13.62], [-3.2, -10.08, 14.93], [-4.81, 0.0, 14.93], [-8.01, -11.39, 14.93], [-8.01, -8.77, 14.93], [0.0, 0.0, 16.23], [-3.2, -10.08, 16.98], [0.0, 0.0, 18.29], [-8.01, -10.08, 18.29], [-8.01, -8.03, 18.29], [-8.01, -12.13, 18.29], [-3.2, -10.08, 19.59], [0.0, 0.0, 20.34], [-3.2, -10.08, 21.63], [-8.0, -13.44, 21.67], [-8.02, -11.38, 21.63], [-8.02, -8.77, 21.64], [-6.39, -0.01, 22.98], [-3.21, -10.06, 23.7], [-6.33, -0.0, 25.06], [-7.99, -10.07, 24.94], [-8.07, -8.05, 24.91], [-7.98, -12.1, 24.91], [-3.23, -10.06, 26.39], [-5.26, -2.96, 44.36], [-5.85, -10.75, 43.69], [-5.03, -0.92, 43.59], [-6.21, -13.34, 44.02], [-9.49, -13.13, 42.13], [-2.88, -10.56, 42.07], [-2.05, -0.47, 41.98], [-2.19, -2.83, 41.79], [-6.18, -12.92, 40.05], [-5.29, -0.49, 39.9], [-6.06, -10.56, 39.92], [-5.49, -3.08, 39.83], [-2.3, -3.06, 38.0], [-2.07, -0.49, 37.9], [-2.87, -10.54, 37.87], [-9.39, -12.9, 37.76], [-5.39, -2.82, 35.96], [-6.08, -10.57, 35.83], [-5.27, -0.46, 35.86], [-6.31, -13.14, 35.72], [-9.51, -13.14, 33.93], [-2.88, -10.57, 33.82], [-2.07, -0.46, 33.79], [-2.18, -2.82, 33.68], [-6.21, -12.91, 31.91], [-5.31, -0.51, 31.72], [-6.02, -10.57, 31.84], [-5.61, -3.09, 31.58], [-2.51, -3.0, 29.93], [-2.16, -0.49, 29.72], [-2.77, -10.54, 29.72], [-9.51, -12.85, 29.64], [-6.05, -2.64, 28.01], [-6.04, -10.81, 27.91], [-5.5, -0.31, 27.66], [-6.46, -13.29, 27.58], [-3.66, -9.68, 44.36], [-1.04, -4.03, 43.69], [-3.43, -7.64, 43.59], [-7.81, -6.62, 44.02], [-4.68, -6.41, 42.13], [-4.48, -3.84, 42.07], [-6.86, -7.19, 41.98], [-7.0, -9.55, 41.79], [-7.78, -6.2, 40.05], [-3.69, -7.21, 39.9], [-1.26, -3.84, 39.92], [-3.89, -9.8, 39.83], [-7.11, -9.78, 38.0], [-6.88, -7.21, 37.9], [-4.47, -3.82, 37.87], [-4.58, -6.18, 37.76], [-3.78, -9.54, 35.96], [-1.27, -3.85, 35.83], [-3.67, -7.18, 35.86], [-7.91, -6.42, 35.72], [-4.71, -6.42, 33.93], [-4.48, -3.85, 33.82], [-6.88, -7.18, 33.79], [-6.99, -9.54, 33.68], [-7.69, -6.22, 31.84], [-3.59, -7.18, 31.75], [-1.36, -3.84, 31.77], [-3.88, -9.73, 31.61], [-7.03, -9.79, 29.93], [-6.52, -7.27, 29.81], [-4.62, -3.85, 29.62], [-4.24, -6.18, 29.49], [-3.73, -9.41, 27.85], [-1.85, -4.06, 27.8], [-3.07, -7.07, 27.64], [-7.26, -6.41, 27.65]], "largest_force_eV_per_A": 0.045}, "run_times": ["structure search with the learned potential PET-MAD and D3 (216 atoms): 677 s on 16 vCPUs (AMD EPYC).", "r²SCAN+rVV10 potentials and edges of a bulk crystal in our DFT code, 2 runs (6 to 8 atoms): 5 to 6 s each on 16 vCPUs (AMD EPYC, Intel Xeon).", "HSE06 band edges of a bulk crystal in our DFT code, 2 runs (6 to 8 atoms): 5 to 10 s each on 16 vCPUs (AMD EPYC).", "r²SCAN+rVV10 relaxation of a slab in our DFT code, 3 runs (72 to 216 atoms): 115 to 932 s each on 16 vCPUs (AMD EPYC).", "r²SCAN+rVV10 single point of a slab in our DFT code, 3 runs (72 to 216 atoms): 50 to 226 s each on 16 vCPUs (AMD EPYC, Intel Xeon)."]}